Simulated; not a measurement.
{"formula": "WNi12In3", "space_group": "P4/mmm", "property": "magnetic ground state among collinear orders", "method": {"name": "r²SCAN", "program": "dft", "known_error": "On metals of V to Ni other than oxides and halides in our tests, it told rightly whether a magnet has a net moment or is an antiferromagnet in 82 of 96, made strong magnets' net moments 14% too large on average, and gave moments to 13 of 22 that have no magnetic order. Its competing phases and elements may have used any of our builds. Put on one zero, their energies agreed within 0.13 meV per atom in nine of ten, but about one magnetic run in fifty ended in another state."}, "notes": ["The moments are spins alone, and a site's is that within a sphere whose radius is about 0.4 of its atom's shortest bond.", "A label such as Ni2 counts that element's sites, in the structure's order.", "The values with spin–orbit coupling rest on a further run, with no atom moved and the spins started along c. All the others leave it out.", "Moments that are too large can reverse the polarisation's sign, as they do in iron.", "In our tests r²SCAN made most magnetic metals' net moments too large, a few by over half. A weak moment can be several times too large, and even a large one may not be real."], "caution": "Some of these results are doubtful; see the notes after them.", "values": {"magnetic_order": "ferromagnetic", "kind_of_order_is_decided_in_this_method": false, "net_moment_μB_per_formula_unit": 1.13, "magnetisation_T": 0.067, "site_moments_μB": {"Ni2": 0.41, "Ni5": 0.26}, "spin_polarisation_at_fermi_level_percent": -55, "with_spin_orbit": {"sizes_of_spin_moments_μB": {"Ni": {"from": 0.0, "to": 0.39}}, "net_spin_moment_μB_per_formula_unit": 1.08}, "without_it_on_the_same_k_points": {"sizes_of_spin_moments_μB": {"Ni": {"from": 0.0, "to": 0.39}}, "net_spin_moment_μB_per_formula_unit": 1.08}, "list_of_orders": [{"order": "parallel spins", "energy_meV_per_magnetic_atom": 0}, {"order": "spins opposed in none of the Ni2–Ni2 pairs at 3.67 Å and all of the Ni5–Ni5 pairs at 10.96 Å", "energy_meV_per_magnetic_atom": 0.1}, {"order": "spins opposed in half of the Ni2–Ni2 pairs at 3.67 Å and none of the Ni5–Ni5 pairs at 10.96 Å (0.2 μB on only 1/5 of the Ni)", "energy_meV_per_magnetic_atom": 10.5}]}, "structure": {"cell": {"a": 3.669, "c": 14.672}, "sites": [["W", "1a", 0, 0, 0], ["Ni", "1c", 0.5, 0.5, 0], ["Ni", "1d", 0.5, 0.5, 0.5], ["Ni", "2h", 0.5, 0.5, 0.2441], ["Ni", "4i", 0, 0.5, 0.1153], ["Ni", "4i", 0, 0.5, 0.3736], ["In", "1b", 0, 0, 0.5], ["In", "2g", 0, 0, 0.2481]], "relaxed_in": "r²SCAN", "starting_structure": "a guess, made by putting other elements into a known structure and scaling its cell"}, "ground_state": {"method": "r²SCAN", "program": "dft", "energy_above_hull_meV_per_atom": 38}, "notes_on_the_results": {"notes": ["By their coarse meshes of k-points, the list's energies can be several meV off.", "The polarisation is averaged over about 0.1 eV, and is negative since it favours the minority spin.", "The magnetic order is undecided, since the lowest states are too close to rank with confidence. One of them has opposed spins and no net moment, and the values are for another. DFT often gives a metal weak moments that the real one lacks, so this one's may not be real.", "This is the lowest state found from 15 collinear starts. The list's distances and energies, per magnetic atom, are from rougher runs with fewer k-points, on the structure relaxed from parallel spins. With the full k-points, and relaxed only where that promised a gain, the best other state lies 0.1 meV per magnetic atom higher. The list leaves out the state without moments, which lies at +12.7. The atoms that count as magnetic here are 5/12 of the Ni."]}}